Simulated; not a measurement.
{"material": "amorphous Si₆₃Sc₃₀Ti₇ oxynitride with 38% N", "family": "silicate, aluminate and oxynitride glasses", "design": {"Al": 0, "Mg": 0, "Sr": 0, "La": 0, "Y": 0, "Sc": 30, "Ta": 0, "Ti": 7, "nitrogen": 38}, "nominal_atomic_percent": {"Si": 24.66, "Sc": 11.74, "Ti": 2.74, "O": 37.73, "N": 23.12}, "method": "One small cell of this glass, which a learned potential quenched from the melt. r²SCAN in the DFT code relaxed the atoms without spin, in a cell whose volume the potential had set, and HSE06 was run on the result. A gap lies between a cell's highest filled and lowest empty levels at Γ, so tail and defect states count. The formation energy is from the elements' crystals and O₂ and N₂ molecules, with no correction. The quench is many orders of magnitude faster than any real melt's, and the glass has no hydrogen or pores, so a deposited film may be denser or lighter. This composition may crystallise, unmix or lose nitrogen when it is really melted.", "check_against_measurements": "None of these values has been checked against measurements.", "atoms_in_the_cell": {"N": 18, "O": 30, "Sc": 10, "Si": 19, "Ti": 2}, "shows_crystalline_order": false, "formation_energy_ev_per_atom": -2.393, "r2scan_gap_ev": 2.116, "hse06_gap_ev": 3.176, "relaxation": {"converged": true, "steps": 17, "energy_change_ev": -0.317, "largest_force_left_ev_per_angstrom": 0.017}, "structure_from_the_learned_potential": {"cubic_cell_side_angstrom": 9.946, "positions_angstrom": {"N": [[1.011, 9.429, 3.256], [8.824, 6.515, 9.857], [5.452, 1.603, 8.623], [0.353, 1.1, 5.519], [6.938, 7.065, 7.477], [4.377, 7.088, 6.18], [1.965, 5.671, 6.653], [3.878, 9.016, 3.871], [4.628, 8.32, 8.775], [3.858, 6.581, 1.21], [4.027, 5.547, 8.675], [2.356, 1.697, 3.378], [8.146, 7.574, 4.952], [8.035, 0.379, 7.988], [2.312, 2.943, 6.046], [9.763, 2.089, 9.939], [7.498, 1.49, 0.768], [5.7, 9.555, 6.45]], "O": [[9.857, 4.537, 1.925], [0.455, 3.6, 7.756], [0.969, 7.654, 8.464], [5.126, 1.312, 4.49], [4.48, 4.395, 6.289], [4.089, 4.346, 3.463], [7.15, 2.911, 3.208], [9.74, 2.208, 3.072], [7.412, 4.88, 5.711], [3.142, 0.437, 6.13], [2.83, 9.614, 1.269], [1.521, 1.142, 8.015], [7.966, 0.692, 4.507], [5.195, 3.443, 0.746], [9.411, 9.253, 0.099], [0.253, 4.151, 4.964], [5.066, 0.909, 1.257], [7.574, 4.545, 1.294], [2.505, 2.987, 9.444], [6.897, 2.225, 6.418], [7.277, 4.64, 8.617], [0.695, 8.1, 5.872], [6.096, 6.35, 3.43], [2.074, 6.462, 3.352], [9.359, 6.126, 6.924], [1.036, 7.214, 1.117], [8.646, 6.742, 2.616], [2.222, 4.699, 1.421], [6.908, 8.786, 2.762], [6.201, 6.583, 0.117]], "Sc": [[6.268, 3.97, 7.132], [8.75, 9.581, 5.976], [4.136, 6.921, 4.043], [3.901, 2.905, 4.782], [1.422, 3.762, 3.17], [8.388, 2.675, 4.878], [6.524, 0.744, 2.985], [3.882, 0.112, 9.653], [5.912, 4.43, 2.579], [0.383, 7.633, 3.894]], "Si": [[7.338, 7.424, 3.456], [2.685, 9.897, 2.863], [1.809, 1.362, 6.4], [8.679, 0.736, 9.55], [0.775, 1.05, 3.843], [4.633, 6.89, 9.689], [8.773, 5.643, 1.389], [3.691, 5.709, 6.95], [1.169, 4.135, 6.353], [5.409, 8.006, 7.234], [0.07, 7.753, 9.824], [4.446, 9.934, 5.225], [2.297, 6.35, 1.708], [7.918, 6.379, 6.17], [0.833, 6.935, 6.995], [6.499, 0.92, 7.426], [7.357, 6.221, 8.964], [1.044, 2.503, 8.845], [5.886, 1.934, 0.282]], "Ti": [[3.585, 4.314, 0.151], [8.703, 2.871, 1.519]]}}, "structure_relaxed_by_dft": {"cubic_cell_side_angstrom": 9.946, "positions_angstrom": {"N": [[0.945, 9.292, 3.23], [8.847, 6.55, 9.903], [5.425, 1.554, 8.657], [0.352, 1.056, 5.455], [6.95, 7.111, 7.529], [4.414, 7.022, 6.235], [1.95, 5.69, 6.672], [3.812, 8.949, 3.946], [4.633, 8.296, 8.794], [3.84, 6.368, 1.126], [4.147, 5.506, 8.666], [2.283, 1.543, 3.289], [8.15, 7.589, 4.979], [8.024, 0.417, 7.943], [2.167, 3.076, 5.681], [9.757, 2.118, 9.852], [7.516, 1.511, 0.733], [5.657, 9.56, 6.452]], "O": [[9.893, 4.468, 1.871], [0.338, 3.619, 7.578], [0.996, 7.672, 8.499], [5.144, 1.255, 4.358], [4.416, 4.306, 6.39], [4.241, 4.346, 3.604], [7.128, 2.929, 3.194], [9.684, 2.127, 3.038], [7.345, 4.918, 5.787], [3.236, 0.731, 6.026], [2.884, 9.442, 1.293], [1.575, 1.342, 7.883], [7.915, 0.72, 4.566], [5.187, 3.431, 0.752], [9.463, 9.283, 0.073], [0.085, 4.281, 4.889], [5.089, 0.9, 1.29], [7.617, 4.54, 1.303], [2.356, 3.299, 9.332], [6.758, 2.27, 6.42], [7.336, 4.693, 8.655], [0.717, 8.133, 5.919], [6.099, 6.399, 3.423], [2.15, 6.51, 3.394], [9.352, 6.175, 6.961], [1.081, 7.118, 1.122], [8.678, 6.67, 2.673], [2.303, 4.583, 1.654], [7.002, 8.792, 2.733], [6.232, 6.617, 0.171]], "Sc": [[6.237, 4.016, 7.256], [8.785, 9.581, 5.993], [4.158, 6.892, 4.145], [4.053, 2.913, 4.912], [1.449, 3.538, 3.272], [8.272, 2.699, 4.88], [6.584, 0.739, 2.958], [3.944, 0.046, 9.715], [5.915, 4.49, 2.55], [0.398, 7.534, 3.985]], "Si": [[7.373, 7.433, 3.461], [2.643, 9.774, 2.865], [1.798, 1.495, 6.247], [8.686, 0.749, 9.505], [0.703, 0.926, 3.775], [4.669, 6.85, 9.684], [8.834, 5.627, 1.403], [3.683, 5.661, 6.997], [1.066, 4.236, 6.226], [5.417, 8.013, 7.255], [0.11, 7.763, 9.869], [4.46, 0.007, 5.186], [2.311, 6.243, 1.776], [7.898, 6.407, 6.209], [0.831, 6.967, 7.039], [6.455, 0.937, 7.421], [7.378, 6.263, 9.01], [0.978, 2.632, 8.728], [5.874, 1.922, 0.292]], "Ti": [[3.586, 4.365, 0.192], [8.722, 2.866, 1.492]]}}, "run_times": ["a learned potential's quench at 7 K/ps in LAMMPS, 4 melts to a run, 4 runs (401 atoms): 3,902 to 4,512 s each on 4 vCPUs (AMD EPYC).", "a learned potential's quench of 6 small cells in LAMMPS (79 atoms): 229 s on 4 vCPUs (AMD EPYC).", "r²SCAN relaxation, 6 runs (79 to 82 atoms): 23 to 116 s each on 16 vCPUs (AMD EPYC, Intel Xeon).", "r²SCAN single point, 6 runs (79 to 82 atoms): 5 to 22 s each on 16 vCPUs (AMD EPYC, Intel Xeon).", "HSE06 single point, 6 runs (79 to 82 atoms): 11 to 42 s each on 16 vCPUs (AMD EPYC, Intel Xeon)."]}